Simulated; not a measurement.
{"series": "Wet etching by HO₂⁻, as an oxidant, with 3 further water molecules: SiH(OH) in a ring of SiH₂", "what_changes": "the ring's size", "about": "These values are gathered from the members' own records, and the series may have further members that aren't given here. A pair of members is compared in the methods that have both. The methods disagree on it if two put it in opposite orders, each by more than any stated margin, and it's otherwise too close to tell if one is within that margin. Signs are counted likewise. A percentage is null where the mean size is within the margin. Agreement between methods doesn't show that they're right.", "quantities": [{"quantity": "the free-energy barrier at 25 °C, in kJ/mol, as the largest rise from the separate reactants, their complex or an intermediate", "methods_and_checks": ["Each cluster is a free molecule, whose name gives the bond that breaks after a dash, or as atoms 1 and 2 of its SMILES, and one step's rate isn't a film's etch rate. The functionals' values are def2-TZVPD single points by PySCF 2.15.1, in SMD water unless another continuum is named, on B3LYP-D4's structures, which a learned potential proposed, and with B3LYP-D4's vibrations. Any CCSD(T) is Psi4 1.11's DLPNO, with MP2's correction to the basis limit and ωB97M-V's solvation. The separate reactants are the cluster alone, and the etchant with its waters, each at 1 mol/L but for water, which is pure. Every method's barrier is along the path whose top is the lowest found by ωB97M-V, though it may start from a minimum beside that path, and every method's highest free energy is on that same path, which needn't be the lowest by the other methods. These calculations missed their check against measurements. ωB97M-V's barriers are 13 kJ/mol (17%) off on average for molecules in water, and order 49 of 53 clearly different pairs rightly, but its differences are about as far off as the measured ones are large. Against films' etch rates it's 27 kJ/mol (30%) off for Si, Ge and their compounds, and 44 (54%) too low for metals' oxides. It orders only 24 of 35 clear pairs of films rightly, and wrongly makes nitride faster than silica in dilute HF, and Ge slower than Si in H₂O₂.", "In our oxidations by peroxides, ωB97M-V is on average 14 kJ/mol (about 12% of the barrier) above CCSD(T) at 100 highest saddles whose O–O is over 1.7 Å, by up to 49, but on average level with it at 292 shorter ones. So a barrier with a long O–O is probably too high, and its choice between two mechanisms with unlike O–O lengths is unreliable.", "The products' complex is the lowest oxidised form that was found, which may lie further steps beyond the last saddle."], "members": [{"member": "SiH(OH)–SiH₂ in the ring SiH(OH)(SiH₂)₃", "note": "Oxidation in several steps.", "ωB97M-V": 41.8, "PBE0-D3(BJ)": 30.7, "r²SCAN-D4": 26.7, "LC-ωPBE-D3(BJ)": 48.5, "CCSD(T)": 29.1, "ωB97M-V in C-PCM": 45.6}, {"member": "SiH(OH)–SiH₂ in the ring SiH(OH)(SiH₂)₄", "note": "Oxidation in several steps.", "ωB97M-V": 25.8, "PBE0-D3(BJ)": 33.7, "r²SCAN-D4": 29.6, "LC-ωPBE-D3(BJ)": 43.2, "ωB97M-V in C-PCM": 25.2}, {"member": "SiH(OH)–SiH₂ in the ring SiH(OH)(SiH₂)₅", "note": "Oxidation in several steps.", "ωB97M-V": 32.8, "PBE0-D3(BJ)": 41.4, "r²SCAN-D4": 38.2, "LC-ωPBE-D3(BJ)": 60.2, "ωB97M-V in C-PCM": 32.7}], "agreement": {"margin": 4.0, "all methods": {"on_each_member's_sign": {"agree": 3, "disagree": 0}, "on_each_pair's_order": {"agree": 1, "disagree": 1, "too_close_to_tell": 1}}, "PBE0-D3(BJ) against ωB97M-V": {"on_each_member's_sign": {"agree": 3, "disagree": 0}, "on_each_pair's_order": {"agree": 1, "disagree": 1, "too_close_to_tell": 1}, "mean_difference": 1.8, "mean_absolute_difference_as_percent_of_the_mean_size": 27.5, "mean_absolute_difference_in_changes_between_members_as_percent_of_their_mean_size": 123.1}, "r²SCAN-D4 against ωB97M-V": {"on_each_member's_sign": {"agree": 3, "disagree": 0}, "on_each_pair's_order": {"agree": 1, "disagree": 1, "too_close_to_tell": 1}, "mean_difference": -1.97, "mean_absolute_difference_as_percent_of_the_mean_size": 24.2, "mean_absolute_difference_in_changes_between_members_as_percent_of_their_mean_size": 128.1}, "LC-ωPBE-D3(BJ) against ωB97M-V": {"on_each_member's_sign": {"agree": 3, "disagree": 0}, "on_each_pair's_order": {"agree": 2, "disagree": 1}, "mean_difference": 17.2, "mean_absolute_difference_as_percent_of_the_mean_size": 51.3, "mean_absolute_difference_in_changes_between_members_as_percent_of_their_mean_size": 129.4}, "ωB97M-V in C-PCM against ωB97M-V": {"on_each_member's_sign": {"agree": 3, "disagree": 0}, "on_each_pair's_order": {"agree": 3, "disagree": 0}, "mean_difference": 1.03, "mean_absolute_difference_as_percent_of_the_mean_size": 4.5, "mean_absolute_difference_in_changes_between_members_as_percent_of_their_mean_size": 27.5}}}, {"quantity": "the path's highest free energy above the separate reactants at 25 °C, in kJ/mol", "methods_and_checks": ["Each cluster is a free molecule, whose name gives the bond that breaks after a dash, or as atoms 1 and 2 of its SMILES, and one step's rate isn't a film's etch rate. The functionals' values are def2-TZVPD single points by PySCF 2.15.1, in SMD water unless another continuum is named, on B3LYP-D4's structures, which a learned potential proposed, and with B3LYP-D4's vibrations. Any CCSD(T) is Psi4 1.11's DLPNO, with MP2's correction to the basis limit and ωB97M-V's solvation. The separate reactants are the cluster alone, and the etchant with its waters, each at 1 mol/L but for water, which is pure. Every method's barrier is along the path whose top is the lowest found by ωB97M-V, though it may start from a minimum beside that path, and every method's highest free energy is on that same path, which needn't be the lowest by the other methods. These calculations missed their check against measurements. ωB97M-V's barriers are 13 kJ/mol (17%) off on average for molecules in water, and order 49 of 53 clearly different pairs rightly, but its differences are about as far off as the measured ones are large. Against films' etch rates it's 27 kJ/mol (30%) off for Si, Ge and their compounds, and 44 (54%) too low for metals' oxides. It orders only 24 of 35 clear pairs of films rightly, and wrongly makes nitride faster than silica in dilute HF, and Ge slower than Si in H₂O₂.", "In our oxidations by peroxides, ωB97M-V is on average 14 kJ/mol (about 12% of the barrier) above CCSD(T) at 100 highest saddles whose O–O is over 1.7 Å, by up to 49, but on average level with it at 292 shorter ones. So a barrier with a long O–O is probably too high, and its choice between two mechanisms with unlike O–O lengths is unreliable.", "The products' complex is the lowest oxidised form that was found, which may lie further steps beyond the last saddle."], "members": [{"member": "SiH(OH)–SiH₂ in the ring SiH(OH)(SiH₂)₃", "ωB97M-V": 23.5, "PBE0-D3(BJ)": 29.4, "r²SCAN-D4": 22.0, "LC-ωPBE-D3(BJ)": 34.3, "CCSD(T)": 28.8, "ωB97M-V in C-PCM": 18.5}, {"member": "SiH(OH)–SiH₂ in the ring SiH(OH)(SiH₂)₄", "ωB97M-V": 24.9, "PBE0-D3(BJ)": 30.1, "r²SCAN-D4": 22.6, "LC-ωPBE-D3(BJ)": 43.2, "ωB97M-V in C-PCM": 18.6}, {"member": "SiH(OH)–SiH₂ in the ring SiH(OH)(SiH₂)₅", "ωB97M-V": 32.8, "PBE0-D3(BJ)": 37.5, "r²SCAN-D4": 30.8, "LC-ωPBE-D3(BJ)": 60.2, "ωB97M-V in C-PCM": 29.4}], "agreement": {"margin": 4.0, "all methods": {"on_each_member's_sign": {"agree": 3, "disagree": 0}, "on_each_pair's_order": {"agree": 2, "disagree": 0, "too_close_to_tell": 1}}, "PBE0-D3(BJ) against ωB97M-V": {"on_each_member's_sign": {"agree": 3, "disagree": 0}, "on_each_pair's_order": {"agree": 2, "disagree": 0, "too_close_to_tell": 1}, "mean_difference": 5.27, "mean_absolute_difference_as_percent_of_the_mean_size": 19.5, "mean_absolute_difference_in_changes_between_members_as_percent_of_their_mean_size": 12.9}, "r²SCAN-D4 against ωB97M-V": {"on_each_member's_sign": {"agree": 3, "disagree": 0}, "on_each_pair's_order": {"agree": 2, "disagree": 0, "too_close_to_tell": 1}, "mean_difference": -1.93, "mean_absolute_difference_as_percent_of_the_mean_size": 7.1, "mean_absolute_difference_in_changes_between_members_as_percent_of_their_mean_size": 8.6}, "LC-ωPBE-D3(BJ) against ωB97M-V": {"on_each_member's_sign": {"agree": 3, "disagree": 0}, "on_each_pair's_order": {"agree": 2, "disagree": 0, "too_close_to_tell": 1}, "mean_difference": 18.8, "mean_absolute_difference_as_percent_of_the_mean_size": 69.6, "mean_absolute_difference_in_changes_between_members_as_percent_of_their_mean_size": 178.5}, "ωB97M-V in C-PCM against ωB97M-V": {"on_each_member's_sign": {"agree": 3, "disagree": 0}, "on_each_pair's_order": {"agree": 2, "disagree": 0, "too_close_to_tell": 1}, "mean_difference": -4.9, "mean_absolute_difference_as_percent_of_the_mean_size": 18.1, "mean_absolute_difference_in_changes_between_members_as_percent_of_their_mean_size": 31.2}}}]}